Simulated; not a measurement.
{"material": "Pnnm Pd₂B(010) on Pnma YF₃(111)", "family": "metals on semiconductors and insulators", "design": {"substrate": "YF3", "film": "Pd2B", "fit": 1}, "method": "One abrupt interface between two stoichiometric slabs in vacuum, at 0 K, with the film strained to the substrate. Indices are on the axes of each space group's standard setting. Each crystal was relaxed beforehand in r²SCAN+rVV10 in VASP. The learned potential PET-MAD ranked its faces and endings, and with D3 chose the arrangement, and but for magnetic metals and some other magnets set the film's thinning and inner displacements and each slab's far face, which DFT holds as they are. r²SCAN+rVV10 in our DFT code (PAW, 480 eV, dipole correction) relaxed up to 6 Å on each side of the interface, and the same atoms of each slab alone, for up to three pairs of endings. The values are those of the pair with the highest work of separation less the cost of its two cuts, which is the potential's less what the bare slabs gain in DFT. Band edges are those of the unstrained bulk crystals in HSE06, plus any spin–orbit shift from r²SCAN in VASP, lined up by the atoms' potentials in each slab's middle, and followed to the interface along any field there.", "check_against_measurements": {"summary": "The barriers were compared with published measurements on 249 pairs, whatever face was measured and with a pair's two barriers related by its measured gap, and were 0.45 eV off for electrons and 0.53 for holes (root mean square), with the largest misses on wide gaps. Their differences between two substrates under one metal beat predicting none, though for electrons only narrowly without the gaps of over 5 eV, but those between two metals on one substrate didn't: they were 0.44 eV off against 0.38, though 70% of those measured at 0.2 eV or more had the right sign. The works were compared with those of 62 pairs, mostly from liquid drops on ceramics or glass and then raised by 28% (the median by which the solid metals' calculated surface energies exceed their liquids' measured surface tensions), and were 0.76 J/m² too high on average, most of all on nitrides, SiC and diamond, and their differences were worse than predicting none (1.04 against 0.54 J/m²). The dipole is unchecked. Where two metals' barriers were calculated to differ by 0.65 eV or more, the measured difference was typically a third of that, so a ranking of metals is the calculation's, and may not hold in real contacts. The 25 electron barriers that were calculated at 0.6 eV or less, with 1.5 eV or more for holes, were 0.5 eV too low on average. About a fifth of the library was added after this comparison: most of its magnets, ordered alloys and semimetals, every crystal of over 24 atoms, and those with Pr, Nd or a noble gas. Eleven electron barriers with those metals, seven of them Cr's, were then 0.77 eV off, or 0.43 without Cr on BN, which was 2.2 eV too low. Three more were stopped unfinished.", "properties": {"electron barrier": {"bar": "missed, with an error in a change of substrate of 0.63 eV, against a bar of 0.40 and 1.31 for predicting no change", "least_change_taken_as_resolved": "0.65 eV"}, "hole barrier": {"bar": "missed, with an error in a change of substrate of 0.80 eV, against a bar of 0.40 and 1.71 for predicting no change", "least_change_taken_as_resolved": "0.8 eV"}}, "failed": {"a barrier's change between two metals on one substrate": "an error of 0.44 eV, against a bar of 0.40 and 0.38 for predicting no change", "work of separation": "an error in a change of 1.04 J/m², against a bar of 0.45 and 0.54 for predicting no change"}}, "known_limit": "Against measurements of liquid metals on crystals with a gap, this method's works of separation did worse than predicting no change. They are those of ideal, clean faces, and can be many times the measured ones, above all on diamond, SiC and nitrides.", "warnings": ["Nothing tests how far the two crystals would react in time, or whether this interface could be grown. Other faces, endings or oxygen contents can give very different values."], "caution": "Some of these results are doubtful; see the notes after them.", "substrate": {"formula": "YF3", "space_group": "Pnma", "lattice_lengths_A": [6.37, 6.835, 4.34], "face": "(111)", "cells_in_the_ending": 1, "outer_planes_before_relaxing": "F, F₃ at 0.5 Å, YF₂ at 1.1 Å, Y at 1.4 Å (the cut goes through a plane of F₂, and leaves it partly filled, with F)", "on_the_relaxed_bare_face": "each element's outermost atom lies at a depth of 0.0 Å for F and 1.0 Å for Y", "hse06_gap_eV": 10.31, "r2scan_rvv10_gap_without_spin_orbit_coupling_eV": 8.72, "spin_orbit_coupling_included": true, "bare_ionisation_energy_eV": 10.43, "bare_electron_affinity_eV": 0.11}, "film": {"formula": "Pd2B", "space_group": "Pnnm", "lattice_lengths_A": [4.702, 5.133, 3.137], "face": "(010)", "cells_in_the_ending": 1, "outer_planes_before_relaxing": "Pd, B at 0.8 Å, Pd at 1.6 Å, Pd at 2.6 Å", "on_the_relaxed_bare_face": "each element's outermost atom lies at a depth of 0.0 Å for Pd and 0.6 Å for B", "note": "The lattice lengths are the unstrained crystal's, and the bare levels the strained film's.", "bare_work_function_eV": 4.61}, "fit": "4 cells of Pd₂B(010) on 1 of YF₃(111), with [10-2] along [10-1], in 59.5 Å² and 156 atoms; the film is strained by +3.3% and −2.4% in the plane and −0.2% along its normal", "values": {"electron_barrier_eV": 4.19, "hole_barrier_eV": 6.12, "work_of_separation_J_per_m2": 0.67, "shortest_distance_across_A": 2.28, "interface_dipole_eV": 0.31}, "standard_errors": {}, "definitions": {"electron_barrier_eV": "The substrate's conduction edge less the Fermi level.", "hole_barrier_eV": "The Fermi level less the substrate's valence edge.", "work_of_separation_J_per_m2": "The energy to part the interface into two relaxed slabs, with the film still strained.", "shortest_distance_across_A": "The shortest distance between an atom of the substrate and one of the film.", "interface_dipole_eV": "How far joining raises the film's levels against the substrate's, from where a common vacuum level puts them."}, "search": ["the learned potential PET-MAD, with D3's dispersion, relaxed 32 placings, and has a work of separation of 0.79 J/m² for this one", "YF₃ ends, before relaxing and in one cell of its face, in F, F₃ at 0.5 Å, YF₂ at 1.1 Å, Y at 1.4 Å (the cut goes through a plane of F₂, and leaves it partly filled, with F)", "Pd₂B ends, before relaxing and in one cell of its face, in Pd, B at 0.8 Å, Pd at 1.6 Å, Pd at 2.6 Å"], "other_endings": [], "bonding": "shortest distance across 2.28 Å (Pd–F, the film's atom first); contacts within 1.17 times their covalent radii and 0.7 Å of both atoms' shortest: Pd–F 1.7 per nm² at 2.28 Å", "structure": {"cell_A": [[7.708, 0.0, 0.0], [2.443, 7.719, 0.0], [0.0, 0.0, 46.08]], "symbols": "F F F F Y F F Y Y F F Y F F F F F F F F Y F F Y Y F F Y F F F F F F F F Y F F Y Y F F Y F F F F F F F F Y F F Y Y F F Y F F F F F F F F Y F F Y Y F F Y F F F F F F F F Y F F Y Y F F Y F F F F Pd B Pd Pd B Pd Pd B Pd Pd B Pd Pd B Pd Pd B Pd Pd B Pd Pd B Pd Pd B Pd Pd B Pd Pd B Pd Pd B Pd Pd B Pd Pd B Pd Pd B Pd Pd B Pd Pd B Pd Pd B Pd Pd B Pd Pd B Pd", "substrate_atoms": 96, "positions_from_the_learned_potential_A": [[3.55, 3.01, 7.02], [8.06, 5.27, 7.28], [5.99, 7.61, 7.58], [1.35, 1.55, 7.61], [1.57, 3.66, 8.06], [9.6, 7.42, 8.18], [3.41, 5.2, 8.08], [4.97, 3.54, 8.55], [4.04, 7.31, 8.69], [5.76, 5.55, 8.9], [7.2, 3.18, 8.84], [7.6, 6.91, 8.92], [5.39, 1.49, 9.29], [3.03, 2.95, 9.63], [8.95, 5.17, 9.69], [3.29, 0.2, 10.13], [0.93, 1.13, 10.21], [5.36, 3.68, 10.71], [3.67, 6.12, 10.73], [8.9, 7.48, 10.85], [6.76, 1.97, 11.2], [7.04, 5.76, 11.36], [8.6, 3.32, 11.4], [2.61, 1.8, 11.62], [9.2, 5.49, 11.93], [3.21, 3.95, 12.12], [4.8, 1.48, 12.23], [5.08, 5.28, 12.35], [5.33, 7.52, 12.67], [0.53, 1.19, 12.78], [6.51, 3.55, 12.89], [3.23, 6.2, 13.33], [8.61, 7.13, 13.42], [2.89, 2.06, 13.86], [8.87, 4.43, 13.96], [6.51, 5.81, 14.07], [4.32, 0.35, 14.38], [4.6, 4.14, 14.5], [6.17, 1.67, 14.61], [0.16, 0.14, 14.78], [6.79, 3.81, 15.14], [0.78, 2.27, 15.32], [4.8, 7.52, 15.42], [2.63, 3.6, 15.54], [2.89, 5.85, 15.85], [8.23, 7.24, 15.96], [4.06, 1.88, 16.06], [8.49, 4.54, 16.5], [6.17, 5.46, 16.6], [0.45, 0.4, 17.04], [6.43, 2.76, 17.14], [4.06, 4.14, 17.25], [4.32, 6.4, 17.56], [2.16, 2.48, 17.68], [3.72, 0.01, 17.78], [7.87, 6.19, 17.96], [4.35, 2.14, 18.32], [6.05, 0.61, 18.49], [2.35, 5.86, 18.59], [7.9, 1.93, 18.71], [8.15, 4.19, 19.02], [5.79, 5.57, 19.13], [1.62, 0.22, 19.24], [6.05, 2.87, 19.68], [3.72, 3.8, 19.77], [8.15, 6.45, 20.21], [3.98, 1.09, 20.32], [1.63, 2.48, 20.43], [1.88, 4.72, 20.72], [7.43, 0.81, 20.89], [3.74, 6.05, 20.99], [5.45, 4.53, 21.13], [1.92, 0.48, 21.47], [6.07, 6.67, 21.69], [7.63, 4.2, 21.8], [5.46, 0.3, 21.86], [5.73, 2.52, 22.23], [3.33, 3.89, 22.35], [9.31, 6.31, 22.4], [3.62, 1.15, 22.9], [1.28, 2.1, 22.93], [5.7, 4.84, 23.39], [3.96, 7.08, 23.52], [6.84, 0.81, 23.76], [7.14, 3.09, 23.97], [7.47, 6.84, 24.21], [9.02, 4.44, 24.18], [3.0, 2.76, 24.34], [9.69, 6.49, 24.57], [3.61, 4.89, 25.03], [5.13, 2.66, 24.95], [5.46, 6.35, 25.08], [3.2, 0.81, 25.5], [0.98, 2.32, 25.4], [6.81, 4.6, 25.62], [3.48, 7.14, 26.06], [5.68, 1.41, 39.06], [5.0, 5.32, 38.44], [4.42, 3.42, 37.68], [7.0, 2.45, 36.63], [5.04, 2.44, 35.89], [5.64, 4.32, 35.08], [5.69, 1.44, 34.13], [5.0, 5.33, 33.33], [4.41, 3.44, 32.56], [6.99, 2.5, 31.6], [5.05, 2.45, 30.79], [5.63, 4.34, 30.02], [5.67, 1.52, 28.98], [4.99, 5.37, 28.26], [4.41, 3.52, 27.5], [5.59, 7.2, 39.06], [2.46, 3.39, 38.44], [1.88, 1.49, 37.68], [4.46, 0.53, 36.63], [2.5, 0.51, 35.89], [3.1, 2.39, 35.08], [5.6, 7.23, 34.13], [2.46, 3.4, 33.33], [1.88, 1.5, 32.56], [4.46, 0.56, 31.59], [2.52, 0.5, 30.79], [3.11, 2.39, 30.0], [5.54, 7.3, 28.97], [2.5, 3.37, 28.21], [1.81, 1.58, 27.49], [3.05, 5.27, 39.06], [7.63, 1.46, 38.44], [9.5, 7.28, 37.68], [4.37, 6.31, 36.63], [2.41, 6.3, 35.89], [0.57, 0.46, 35.08], [3.06, 5.3, 34.13], [7.63, 1.47, 33.33], [9.49, 7.29, 32.57], [4.37, 6.33, 31.57], [2.42, 6.29, 30.79], [0.56, 0.51, 30.07], [3.03, 5.29, 29.01], [7.64, 1.51, 28.31], [9.44, 7.32, 27.61], [8.22, 3.34, 39.06], [7.54, 7.25, 38.44], [6.96, 5.35, 37.68], [1.83, 4.38, 36.63], [7.58, 4.37, 35.89], [8.18, 6.25, 35.08], [8.23, 3.37, 34.13], [7.54, 7.26, 33.33], [6.95, 5.36, 32.57], [1.83, 4.4, 31.58], [7.58, 4.39, 30.79], [8.18, 6.3, 30.07], [8.26, 3.38, 29.06], [7.53, 7.34, 28.26], [6.98, 5.44, 27.68]], "relaxed_positions_A": [[3.55, 3.01, 7.02], [8.06, 5.27, 7.28], [5.99, 7.61, 7.58], [1.35, 1.55, 7.61], [1.57, 3.66, 8.06], [9.6, 7.42, 8.18], [3.41, 5.2, 8.08], [4.97, 3.54, 8.55], [4.04, 7.31, 8.69], [5.76, 5.55, 8.9], [7.2, 3.18, 8.84], [7.6, 6.91, 8.92], [5.39, 1.49, 9.29], [3.03, 2.95, 9.63], [8.95, 5.17, 9.69], [3.29, 0.2, 10.13], [0.93, 1.13, 10.21], [5.36, 3.68, 10.71], [3.67, 6.12, 10.73], [8.9, 7.48, 10.85], [6.76, 1.97, 11.2], [7.04, 5.76, 11.36], [8.6, 3.32, 11.4], [2.61, 1.8, 11.62], [9.2, 5.49, 11.93], [3.21, 3.95, 12.12], [4.8, 1.48, 12.23], [5.08, 5.28, 12.35], [5.33, 7.52, 12.67], [0.53, 1.19, 12.78], [6.51, 3.55, 12.89], [3.23, 6.2, 13.33], [8.61, 7.13, 13.42], [2.89, 2.06, 13.86], [8.87, 4.43, 13.96], [6.51, 5.81, 14.07], [4.32, 0.35, 14.38], [4.6, 4.14, 14.5], [6.17, 1.67, 14.61], [0.16, 0.14, 14.78], [6.79, 3.81, 15.14], [0.78, 2.27, 15.32], [4.8, 7.52, 15.42], [2.63, 3.6, 15.54], [2.89, 5.85, 15.85], [8.23, 7.24, 15.96], [4.06, 1.88, 16.06], [8.49, 4.54, 16.5], [6.17, 5.46, 16.6], [0.45, 0.4, 17.04], [6.43, 2.76, 17.14], [4.06, 4.14, 17.25], [4.32, 6.4, 17.56], [2.16, 2.48, 17.68], [3.72, 0.01, 17.78], [7.87, 6.19, 17.96], [4.35, 2.14, 18.32], [6.05, 0.61, 18.49], [2.35, 5.86, 18.59], [7.9, 1.93, 18.71], [8.15, 4.19, 19.02], [5.79, 5.57, 19.13], [1.62, 0.22, 19.24], [6.05, 2.87, 19.68], [3.72, 3.8, 19.77], [8.15, 6.45, 20.21], [3.98, 1.09, 20.32], [1.63, 2.47, 20.4], [1.87, 4.72, 20.74], [7.42, 0.8, 20.88], [3.72, 6.05, 20.97], [5.42, 4.52, 21.15], [1.91, 0.48, 21.48], [6.06, 6.67, 21.66], [7.62, 4.2, 21.77], [5.45, 0.28, 21.89], [5.73, 2.5, 22.2], [3.32, 3.88, 22.34], [9.32, 6.3, 22.39], [3.6, 1.15, 22.89], [1.26, 2.11, 22.9], [5.69, 4.83, 23.37], [3.96, 7.09, 23.49], [6.84, 0.79, 23.74], [7.12, 3.08, 23.97], [7.45, 6.83, 24.14], [8.99, 4.43, 24.16], [2.97, 2.75, 24.36], [9.68, 6.48, 24.59], [3.6, 4.89, 24.96], [5.11, 2.63, 24.89], [5.45, 6.34, 25.08], [3.18, 0.79, 25.47], [0.97, 2.3, 25.36], [6.77, 4.59, 25.58], [3.49, 7.13, 26.04], [5.68, 1.44, 39.06], [5.0, 5.35, 38.43], [4.42, 3.45, 37.67], [7.0, 2.48, 36.62], [5.04, 2.47, 35.88], [5.64, 4.35, 35.07], [5.69, 1.46, 34.12], [5.0, 5.36, 33.32], [4.42, 3.46, 32.56], [7.0, 2.51, 31.58], [5.05, 2.49, 30.79], [5.66, 4.37, 30.01], [5.69, 1.51, 29.02], [4.98, 5.38, 28.24], [4.44, 3.48, 27.57], [5.59, 7.23, 39.06], [2.46, 3.42, 38.43], [1.88, 1.52, 37.67], [4.46, 0.55, 36.62], [2.5, 0.54, 35.88], [3.1, 2.42, 35.07], [5.6, 7.25, 34.12], [2.46, 3.43, 33.32], [1.89, 1.53, 32.56], [4.48, 0.58, 31.57], [2.53, 0.54, 30.81], [3.12, 2.41, 29.96], [5.58, 7.28, 29.03], [2.48, 3.41, 28.19], [1.84, 1.55, 27.54], [3.05, 5.3, 39.06], [7.63, 1.49, 38.43], [9.5, 7.31, 37.67], [4.37, 6.34, 36.62], [2.41, 6.33, 35.88], [0.57, 0.49, 35.07], [3.06, 5.32, 34.12], [7.63, 1.5, 33.32], [9.5, 7.31, 32.55], [4.38, 6.35, 31.57], [2.44, 6.33, 30.77], [0.59, 0.52, 30.02], [3.04, 5.3, 28.99], [7.62, 1.54, 28.26], [9.44, 7.33, 27.63], [8.22, 3.37, 39.06], [7.54, 7.28, 38.43], [6.96, 5.38, 37.67], [1.83, 4.41, 36.62], [7.58, 4.4, 35.88], [8.18, 6.28, 35.07], [8.23, 3.39, 34.12], [7.54, 7.29, 33.32], [6.96, 5.38, 32.56], [1.85, 4.42, 31.57], [7.61, 4.41, 30.8], [8.19, 6.31, 30.05], [8.26, 3.4, 29.04], [7.53, 7.35, 28.26], [6.99, 5.46, 27.68]], "largest_force_eV_per_A": 0.018}, "notes_on_the_results": {"warnings": ["YF₃'s bare levels, and so the dipole, are those of its partly filled plane, and may be far from a real surface's. So may the line-up, where the crystals hardly bond."]}, "run_times": ["structure search with the learned potential PET-MAD and D3 (156 atoms): 440 s on 16 vCPUs (AMD EPYC).", "r²SCAN+rVV10 potentials and edges of a bulk crystal in our DFT code (16 atoms): 5 s on 16 vCPUs (AMD EPYC).", "HSE06 band edges of a bulk crystal in our DFT code (16 atoms): 9 s on 16 vCPUs (Intel Xeon).", "r²SCAN+rVV10 relaxation of a slab in our DFT code, 3 runs (60 to 156 atoms): 54 to 583 s each on 16 vCPUs (AMD EPYC, Intel Xeon).", "r²SCAN+rVV10 single point of a slab in our DFT code, 3 runs (60 to 156 atoms): 54 to 423 s each on 16 vCPUs (AMD EPYC, Intel Xeon)."]}